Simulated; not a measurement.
{"series": "Cu at the Σ5 (210)[001] symmetric tilt boundary of fcc metals", "what_changes": "the host", "about": "These values are gathered from the members' own records, and the series may have further members that aren't given here. A pair of members is compared in the methods that have both. The methods disagree on it if two put it in opposite orders, each by more than any stated margin, and it's otherwise too close to tell if one is within that margin. Signs are counted likewise. A percentage is null where the mean size is within the margin. Agreement between methods doesn't show that they're right.", "quantities": [{"quantity": "segregation energy, in eV: the guest's lowest form at the boundary less its lowest in the bulk, so negative where it's bound", "methods_and_checks": [{"for": ["Al", "Rh", "Ir"], "about": "r²SCAN relaxations, from a learned potential's search, with the other methods as single points on those structures, scaled to their own lattices. They're at 0 K, with one guest in a small periodic cell. In our tests on 14 cases in metals, twice the area moved the lowest segregation energy by 0.04 eV on average (6% of the mean size, and at most 0.20 eV), and the change in the work of separation by 0.05 eV on average (5% of the mean size, and at most 0.39 eV). Harder searches on other potentials found a form over 0.05 eV lower, in the bulk or at the boundary, in none of 40 random cases, and on the faces in 1 of 40. This sort missed its lab check, of segregation energies in metals. Differences between guests' enthalpies in one metal were off by 0.43 eV, or 139% of their measured size. The median of three of our higher-energy boundaries stood for a polycrystal. Ours is the lowest site's energy at 0 K, while a measurement is made hot, and averages over many sites."}, {"for": ["Ni"], "about": "In our tests on 14 cases in metals, twice the area moved the lowest segregation energy by 0.04 eV on average (6% of the mean size, and at most 0.20 eV), and the change in the work of separation by 0.05 eV on average (5% of the mean size, and at most 0.39 eV). Harder searches on other potentials found a form over 0.05 eV lower, in the bulk or at the boundary, in none of 40 random cases, and on the faces in 1 of 40. This sort missed its lab check, of segregation energies in metals. Differences between guests' enthalpies in one metal were off by 0.43 eV, or 139% of their measured size. The median of three of our higher-energy boundaries stood for a polycrystal. Ours is the lowest site's energy at 0 K, while a measurement is made hot, and averages over many sites."}], "members": [{"member": "Al", "r²SCAN": -0.57, "PBEsol": -0.61, "RPBE": -0.47}, {"member": "Ni"}, {"member": "Rh", "r²SCAN": -0.21, "PBEsol": -0.27, "RPBE": -0.2}, {"member": "Ir", "r²SCAN": -0.21, "PBEsol": -0.2, "RPBE": -0.18}]}, {"quantity": "change in the ideal work of separation, in eV for each guest, when the boundary is parted into two free faces, with the guest in its lowest form on or just under either face", "methods_and_checks": [{"for": ["Al", "Rh", "Ir"], "about": "r²SCAN relaxations, from a learned potential's search, with the other methods as single points on those structures, scaled to their own lattices. They're at 0 K, with one guest in a small periodic cell. In our tests on 14 cases in metals, twice the area moved the lowest segregation energy by 0.04 eV on average (6% of the mean size, and at most 0.20 eV), and the change in the work of separation by 0.05 eV on average (5% of the mean size, and at most 0.39 eV). Harder searches on other potentials found a form over 0.05 eV lower, in the bulk or at the boundary, in none of 40 random cases, and on the faces in 1 of 40. This sort passed its lab check, of the sign of a guest's effect on cohesion in metals. Most of those measurements are loose, and the size of the change is unchecked."}, {"for": ["Ni"], "about": "In our tests on 14 cases in metals, twice the area moved the lowest segregation energy by 0.04 eV on average (6% of the mean size, and at most 0.20 eV), and the change in the work of separation by 0.05 eV on average (5% of the mean size, and at most 0.39 eV). Harder searches on other potentials found a form over 0.05 eV lower, in the bulk or at the boundary, in none of 40 random cases, and on the faces in 1 of 40. This sort passed its lab check, of the sign of a guest's effect on cohesion in metals. Most of those measurements are loose, and the size of the change is unchecked."}], "members": [{"member": "Al", "r²SCAN": 0.39, "PBEsol": 0.43, "RPBE": 0.27}, {"member": "Ni"}, {"member": "Rh", "note": "In r²SCAN, on the faces, the cell without the guest is magnetic, which may be an artefact.", "r²SCAN": -0.55, "PBEsol": -0.62, "RPBE": -0.55}, {"member": "Ir", "note": "So its faces are metastable, and the value of a guest that disturbs them is unsure by up to about 0.5 eV.", "r²SCAN": -1.09, "PBEsol": -1.22, "RPBE": -1.1}]}]}